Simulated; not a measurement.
{"material": "P-3m1 HfSe₂(0001) on P3₁21 BaZnO₂(10-10)", "family": "junctions of semiconductors and insulators", "design": {"substrate": "BaZnO2", "film": "HfSe2", "fit": 1}, "method": "One abrupt interface between two stoichiometric slabs in vacuum, at 0 K, with the film strained to the substrate. Indices are on the axes of each space group's standard setting. Each crystal was relaxed beforehand in r²SCAN+rVV10 in VASP. The learned potential PET-MAD ranked its faces and endings, and with D3 chose the arrangement, and but for magnetic metals and some other magnets set the film's thinning and inner displacements and each slab's far face, which DFT holds as they are. r²SCAN+rVV10 in our DFT code (PAW, 480 eV, dipole correction) relaxed up to 6 Å on each side of the interface, and the same atoms of each slab alone, for up to three pairs of endings. The values are those of the pair with the highest work of separation less the cost of its two cuts, which is the potential's less what the bare slabs gain in DFT. Band edges are those of the unstrained bulk crystals in HSE06, plus any spin–orbit shift from r²SCAN in VASP, lined up by the atoms' potentials in each slab's middle, and followed to the interface along any field there.", "check_against_measurements": {"summary": "The valence offsets were compared with published measurements on 103 pairs, whatever face was measured, and the conduction offsets on 40, many of them derived from measured gaps. They were 0.91 and 0.93 eV off (root mean square). Half of the valence offsets were within 0.38 eV, but 19 missed by over 1 eV, and the worst by 3.9 eV. Sorted afterwards, those with a face that is said to be made neutral by a partly filled plane, or with a warning of a field, did no better than predicting no change, and those with a gap of over 6 eV were about 1.2 eV off. The work and the dipole are unchecked. About a fifth of the library was added after this comparison: most of its magnets, ordered alloys and semimetals, every crystal of over 24 atoms, and those with Pr, Nd or a noble gas.", "properties": {"valence offset": {"bar": "missed, with a mean error in a change of 0.92 eV, against a bar of 0.35 and 1.76 for predicting no change", "least_change_taken_as_resolved": "0.95 eV"}, "conduction offset": {"bar": "missed, with a mean error in a change of 0.70 eV, against a bar of 0.35 and 1.42 for predicting no change", "least_change_taken_as_resolved": "0.95 eV"}}}, "warnings": ["Nothing tests how far the two crystals would react in time, or whether this interface could be grown. Other faces, endings or oxygen contents can give very different values."], "caution": "Some of these results are doubtful; see the notes after them.", "substrate": {"formula": "BaZnO2", "space_group": "P3_121", "lattice_lengths_A": [5.863, 5.863, 6.701], "face": "(10-10)", "cells_in_the_ending": 1, "outer_planes_before_relaxing": "ZnO, ZnO at 0.8 Å, BaO at 1.3 Å, O at 2.3 Å", "on_the_relaxed_bare_face": "each element's outermost atom lies at a depth of 0.0 Å for O, 0.3 Å for Zn and 1.1 Å for Ba", "hse06_gap_eV": 3.98, "r2scan_rvv10_gap_without_spin_orbit_coupling_eV": 2.82, "spin_orbit_coupling_included": true, "bare_ionisation_energy_eV": 6.23, "bare_electron_affinity_eV": 2.25}, "film": {"formula": "HfSe2", "space_group": "P-3m1", "lattice_lengths_A": [3.755, 3.755, 6.19], "face": "(0001)", "cells_in_the_ending": 1, "outer_planes_before_relaxing": "Se, Hf at 1.6 Å", "on_the_relaxed_bare_face": "each element's outermost atom lies at a depth of 0.0 Å for Se and 1.5 Å for Hf", "note": "The lattice lengths are the unstrained crystal's, and the bare levels the strained film's.", "hse06_gap_eV": 1.0, "r2scan_rvv10_gap_without_spin_orbit_coupling_eV": 0.78, "spin_orbit_coupling_included": true, "bare_ionisation_energy_eV": 6.02, "bare_electron_affinity_eV": 5.03}, "fit": "6 cells of HfSe₂(0001) on 2 of BaZnO₂(10-10), with [1-100] along [0001], in 78.6 Å² and 168 atoms; the film is strained by +4.1% and +3.0% in the plane and −2.4% along its normal", "values": {"valence_offset_eV": -0.03, "conduction_offset_eV": -3.01, "work_of_separation_J_per_m2": 0.37, "shortest_distance_across_A": 2.57, "interface_dipole_eV": -0.23, "alignment": "between types I and II, as the two valence edges are nearly level"}, "standard_errors": {"valence_offset_eV": 0.2, "conduction_offset_eV": 0.2, "interface_dipole_eV": 0.2}, "definitions": {"valence_offset_eV": "The film's valence edge less the substrate's.", "conduction_offset_eV": "The film's conduction edge less the substrate's.", "work_of_separation_J_per_m2": "The energy to part the interface into two relaxed slabs, with the film still strained.", "shortest_distance_across_A": "The shortest distance between an atom of the substrate and one of the film.", "interface_dipole_eV": "How far joining raises the film's levels against the substrate's, from where a common vacuum level puts them.", "standard_errors": "Rough allowances for tied endings, a field in a slab, charge in r²SCAN's bands or a semimetal's gap on the k-mesh. They aren't statistical, and leave out the method's own error."}, "search": ["the learned potential PET-MAD, with D3's dispersion, relaxed 48 placings of 3 pairs of endings, and has a work of separation of 0.53 J/m² for this one", "BaZnO₂ ends, before relaxing and in one cell of its face, in ZnO, ZnO at 0.8 Å, BaO at 1.3 Å, O at 2.3 Å", "HfSe₂ ends, before relaxing and in one cell of its face, in Se, Hf at 1.6 Å"], "other_endings": ["in the same DFT with BaZnO₂ ending in BaO, O at 1.1 Å, BaZn at 1.8 Å, O at 2.4 Å, which ranks 0.06 J/m² behind: valence offset −0.16 eV, conduction offset −3.14 eV, dipole +1.74 eV and work of separation 0.31 J/m², with a bare ionisation energy of 4.13 eV for BaZnO₂ and Se–Ba nearest across (its joined cell's furthest atom, of O, moved 0.65 Å; less sure, for a field in a slab and charge in r²SCAN's own bands)", "in the same DFT with BaZnO₂ ending in O, BaZn at 0.6 Å, O at 1.3 Å, BaO at 2.3 Å, which ranks 0.06 J/m² behind: valence offset +0.24 eV, conduction offset −2.74 eV, dipole +0.90 eV and work of separation 0.34 J/m², with a bare ionisation energy of 5.36 eV for BaZnO₂ and Se–O nearest across (its joined cell's furthest atom, of O, moved 0.56 Å)"], "bonding": "shortest distance across 2.57 Å (Se–Zn, the film's atom first); contacts within 1.17 times their covalent radii and 0.7 Å of both atoms' shortest: Se–Zn 2.5 per nm² at 2.57–2.70 Å", "structure": {"cell_A": [[0.0, 6.701, 0.0], [-11.726, 0.0, 0.0], [0.0, 0.0, 57.6]], "symbols": "Ba O O Ba Zn O O Ba Zn O O Zn Ba O O Ba Zn O O Ba Zn O O Zn Ba O O Ba Zn O O Ba Zn O O Zn Ba O O Ba Zn O O Ba Zn O O Zn Ba O O Ba Zn O O Ba Zn O O Zn Ba O O Ba Zn O O Ba Zn O O Zn Ba O O Ba Zn O O Ba Zn O O Zn Ba O O Ba Zn O O Ba Zn O O Zn Se Hf Se Se Hf Se Se Hf Se Se Hf Se Se Hf Se Se Hf Se Se Hf Se Se Hf Se Se Hf Se Se Hf Se Se Hf Se Se Hf Se Se Hf Se Se Hf Se Se Hf Se Se Hf Se Se Hf Se Se Hf Se Se Hf Se Se Hf Se Se Hf Se Se Hf Se Se Hf Se Se Hf Se", "substrate_atoms": 96, "positions_from_the_learned_potential_A": [[-4.89, 6.28, 7.25], [-1.33, 0.01, 7.73], [-3.76, 4.28, 8.23], [-2.12, 2.22, 8.87], [-2.38, 5.58, 8.83], [-3.83, 0.32, 9.45], [-1.62, 4.76, 10.41], [-4.83, 4.46, 10.63], [-4.68, 1.11, 10.97], [-0.52, 1.98, 10.99], [-3.42, 2.49, 11.77], [-1.71, 3.36, 11.83], [-1.92, 0.01, 12.19], [-4.55, 6.44, 12.44], [-0.82, 4.19, 13.31], [-4.96, 2.23, 13.95], [-5.36, 5.58, 13.95], [-0.82, 0.28, 14.58], [-4.54, 4.75, 15.46], [-1.92, 4.47, 15.7], [-1.72, 1.12, 16.05], [-3.44, 1.96, 16.09], [-0.51, 2.51, 16.88], [-4.65, 3.35, 16.92], [-4.85, 0.0, 17.27], [-1.6, 6.42, 17.51], [-3.75, 4.19, 18.39], [-2.03, 2.23, 19.02], [-2.43, 5.58, 19.02], [-3.75, 0.28, 19.65], [-1.6, 4.75, 20.54], [-4.85, 4.47, 20.78], [-4.65, 1.12, 21.13], [-0.51, 1.96, 21.17], [-3.41, 2.52, 21.85], [-1.71, 3.36, 22.03], [-1.89, 6.67, 22.39], [-4.54, 6.43, 22.56], [-0.84, 4.24, 23.47], [-4.93, 2.22, 24.07], [-5.3, 5.61, 24.12], [-0.86, 0.21, 24.82], [-4.37, 4.79, 25.53], [-1.9, 4.74, 25.94], [-1.57, 1.45, 26.04], [-3.27, 2.18, 26.06], [-0.42, 2.8, 26.63], [-4.62, 3.3, 26.77], [-10.75, 6.28, 7.25], [-7.2, 0.01, 7.73], [-9.62, 4.28, 8.23], [-7.98, 2.22, 8.87], [-8.24, 5.58, 8.83], [-9.69, 0.32, 9.45], [-7.49, 4.76, 10.41], [-10.69, 4.46, 10.63], [-10.54, 1.11, 10.97], [-6.38, 1.98, 10.99], [-9.29, 2.49, 11.77], [-7.57, 3.36, 11.83], [-7.78, 0.01, 12.19], [-10.41, 6.44, 12.44], [-6.68, 4.19, 13.31], [-10.82, 2.23, 13.95], [-11.22, 5.58, 13.95], [-6.68, 0.28, 14.58], [-10.4, 4.75, 15.46], [-7.78, 4.47, 15.7], [-7.58, 1.12, 16.05], [-9.3, 1.96, 16.09], [-6.37, 2.51, 16.88], [-10.51, 3.35, 16.92], [-10.71, 0.0, 17.27], [-7.47, 6.42, 17.51], [-9.61, 4.19, 18.39], [-7.89, 2.23, 19.02], [-8.29, 5.58, 19.02], [-9.61, 0.28, 19.65], [-7.47, 4.75, 20.54], [-10.71, 4.47, 20.78], [-10.51, 1.12, 21.13], [-6.37, 1.96, 21.17], [-9.27, 2.51, 21.84], [-7.56, 3.35, 22.03], [-7.79, 6.67, 22.36], [-10.46, 6.43, 22.58], [-6.66, 4.25, 23.43], [-10.82, 2.2, 24.04], [-11.15, 5.57, 24.19], [-6.7, 0.26, 24.7], [-10.09, 4.55, 25.38], [-7.69, 4.87, 25.96], [-7.52, 1.45, 25.94], [-9.32, 1.69, 26.06], [-6.39, 2.81, 26.44], [-10.33, 3.13, 26.76], [-9.19, 1.65, 50.35], [-7.24, 2.76, 48.86], [-7.24, 0.52, 47.37], [-9.19, 1.63, 44.27], [-7.23, 2.74, 42.78], [-7.23, 0.5, 41.29], [-9.19, 1.63, 38.23], [-7.23, 2.74, 36.74], [-7.23, 0.5, 35.25], [-9.16, 1.6, 32.1], [-7.23, 2.68, 30.59], [-7.22, 0.46, 29.08], [-1.37, 1.65, 50.35], [-11.15, 2.76, 48.86], [-11.15, 0.52, 47.37], [-1.37, 1.63, 44.27], [-11.14, 2.74, 42.78], [-11.14, 0.5, 41.29], [-1.37, 1.63, 38.23], [-11.14, 2.74, 36.74], [-11.14, 0.5, 35.25], [-1.35, 1.61, 32.22], [-11.17, 2.69, 30.69], [-11.19, 0.49, 29.14], [-11.15, 5.0, 50.35], [-9.2, 6.11, 48.86], [-9.19, 3.87, 47.37], [-11.14, 4.98, 44.27], [-9.19, 6.09, 42.78], [-9.19, 3.85, 41.29], [-11.14, 4.98, 38.23], [-9.19, 6.09, 36.74], [-9.19, 3.85, 35.25], [-11.09, 4.95, 32.14], [-9.22, 6.1, 30.6], [-9.23, 3.81, 29.09], [-5.28, 1.65, 50.35], [-3.33, 2.76, 48.86], [-3.33, 0.52, 47.37], [-5.28, 1.63, 44.27], [-3.33, 2.74, 42.78], [-3.33, 0.5, 41.29], [-5.28, 1.63, 38.23], [-3.33, 2.74, 36.74], [-3.33, 0.5, 35.25], [-5.31, 1.62, 32.13], [-3.28, 2.72, 30.74], [-3.28, 0.49, 29.17], [-3.33, 5.0, 50.35], [-1.38, 6.11, 48.86], [-1.38, 3.87, 47.37], [-3.33, 4.98, 44.27], [-1.37, 6.09, 42.78], [-1.37, 3.85, 41.29], [-3.33, 4.98, 38.23], [-1.37, 6.09, 36.74], [-1.37, 3.85, 35.25], [-3.34, 4.98, 32.2], [-1.36, 6.07, 30.72], [-1.38, 3.83, 29.24], [-7.24, 5.0, 50.35], [-5.29, 6.11, 48.86], [-5.29, 3.87, 47.37], [-7.23, 4.98, 44.27], [-5.28, 6.09, 42.78], [-5.28, 3.85, 41.29], [-7.23, 4.98, 38.23], [-5.28, 6.09, 36.74], [-5.28, 3.85, 35.25], [-7.25, 4.93, 32.04], [-5.24, 6.1, 30.66], [-5.2, 3.84, 29.19]], "relaxed_positions_A": [[-4.89, 6.28, 7.25], [-1.33, 0.01, 7.73], [-3.76, 4.28, 8.23], [-2.12, 2.22, 8.87], [-2.38, 5.58, 8.83], [-3.83, 0.32, 9.45], [-1.62, 4.76, 10.41], [-4.83, 4.46, 10.63], [-4.68, 1.11, 10.97], [-0.52, 1.98, 10.99], [-3.42, 2.49, 11.77], [-1.71, 3.36, 11.83], [-1.92, 0.01, 12.19], [-4.55, 6.44, 12.44], [-0.82, 4.19, 13.31], [-4.96, 2.23, 13.95], [-5.36, 5.58, 13.95], [-0.82, 0.28, 14.58], [-4.54, 4.75, 15.46], [-1.92, 4.47, 15.7], [-1.72, 1.12, 16.05], [-3.44, 1.96, 16.09], [-0.51, 2.51, 16.88], [-4.65, 3.35, 16.92], [-4.85, 0.0, 17.27], [-1.6, 6.42, 17.51], [-3.75, 4.19, 18.39], [-2.03, 2.23, 19.02], [-2.43, 5.58, 19.02], [-3.75, 0.28, 19.65], [-1.6, 4.75, 20.54], [-4.85, 4.47, 20.78], [-4.65, 1.12, 21.13], [-0.51, 1.96, 21.17], [-3.42, 2.51, 21.9], [-1.71, 3.36, 22.01], [-1.9, 6.69, 22.34], [-4.54, 6.44, 22.59], [-0.85, 4.23, 23.49], [-4.96, 2.22, 24.02], [-5.32, 5.62, 24.13], [-0.88, 0.22, 24.82], [-4.43, 4.8, 25.57], [-1.93, 4.71, 25.85], [-1.59, 1.45, 26.05], [-3.3, 2.19, 26.06], [-0.5, 2.78, 26.82], [-4.67, 3.29, 26.76], [-10.75, 6.28, 7.25], [-7.2, 0.01, 7.73], [-9.62, 4.28, 8.23], [-7.98, 2.22, 8.87], [-8.24, 5.58, 8.83], [-9.69, 0.32, 9.45], [-7.49, 4.76, 10.41], [-10.69, 4.46, 10.63], [-10.54, 1.11, 10.97], [-6.38, 1.98, 10.99], [-9.29, 2.49, 11.77], [-7.57, 3.36, 11.83], [-7.78, 0.01, 12.19], [-10.41, 6.44, 12.44], [-6.68, 4.19, 13.31], [-10.82, 2.23, 13.95], [-11.22, 5.58, 13.95], [-6.68, 0.28, 14.58], [-10.4, 4.75, 15.46], [-7.78, 4.47, 15.7], [-7.58, 1.12, 16.05], [-9.3, 1.96, 16.09], [-6.37, 2.51, 16.88], [-10.51, 3.35, 16.92], [-10.71, 0.0, 17.27], [-7.47, 6.42, 17.51], [-9.61, 4.19, 18.39], [-7.89, 2.23, 19.02], [-8.29, 5.58, 19.02], [-9.61, 0.28, 19.65], [-7.47, 4.75, 20.54], [-10.71, 4.47, 20.78], [-10.51, 1.12, 21.13], [-6.37, 1.96, 21.17], [-9.28, 2.5, 21.89], [-7.57, 3.36, 22.01], [-7.79, 6.69, 22.31], [-10.45, 6.44, 22.61], [-6.7, 4.25, 23.47], [-10.82, 2.19, 24.0], [-11.17, 5.58, 24.19], [-6.74, 0.28, 24.7], [-10.18, 4.53, 25.43], [-7.74, 4.86, 25.89], [-7.54, 1.46, 25.94], [-9.35, 1.7, 26.11], [-6.47, 2.82, 26.59], [-10.4, 3.12, 26.78], [-9.18, 1.64, 50.37], [-7.23, 2.76, 48.88], [-7.23, 0.51, 47.39], [-9.18, 1.62, 44.3], [-7.22, 2.74, 42.8], [-7.22, 0.5, 41.31], [-9.18, 1.62, 38.25], [-7.22, 2.74, 36.76], [-7.22, 0.5, 35.27], [-9.15, 1.6, 32.12], [-7.22, 2.7, 30.58], [-7.21, 0.46, 29.1], [-1.36, 1.64, 50.37], [-11.14, 2.76, 48.88], [-11.14, 0.51, 47.39], [-1.36, 1.62, 44.3], [-11.13, 2.74, 42.8], [-11.13, 0.5, 41.31], [-1.36, 1.62, 38.25], [-11.13, 2.74, 36.76], [-11.13, 0.5, 35.27], [-1.34, 1.59, 32.23], [-11.16, 2.69, 30.69], [-11.16, 0.47, 29.15], [-11.13, 4.99, 50.37], [-9.18, 6.11, 48.88], [-9.18, 3.86, 47.39], [-11.13, 4.97, 44.3], [-9.18, 6.09, 42.8], [-9.18, 3.85, 41.31], [-11.13, 4.97, 38.25], [-9.18, 6.09, 36.76], [-9.18, 3.85, 35.27], [-11.09, 4.94, 32.16], [-9.2, 6.09, 30.62], [-9.22, 3.81, 29.1], [-5.27, 1.64, 50.37], [-3.32, 2.76, 48.88], [-3.32, 0.51, 47.39], [-5.27, 1.62, 44.3], [-3.31, 2.74, 42.8], [-3.31, 0.5, 41.31], [-5.27, 1.62, 38.25], [-3.31, 2.74, 36.76], [-3.31, 0.5, 35.27], [-5.31, 1.62, 32.16], [-3.27, 2.72, 30.75], [-3.28, 0.49, 29.19], [-3.32, 4.99, 50.37], [-1.37, 6.11, 48.88], [-1.37, 3.86, 47.39], [-3.31, 4.97, 44.3], [-1.36, 6.09, 42.8], [-1.36, 3.85, 41.31], [-3.31, 4.97, 38.25], [-1.36, 6.09, 36.76], [-1.36, 3.85, 35.27], [-3.33, 4.98, 32.23], [-1.36, 6.05, 30.7], [-1.38, 3.81, 29.24], [-7.22, 4.99, 50.37], [-5.28, 6.11, 48.88], [-5.27, 3.86, 47.39], [-7.22, 4.97, 44.3], [-5.27, 6.09, 42.8], [-5.27, 3.85, 41.31], [-7.22, 4.97, 38.25], [-5.27, 6.09, 36.76], [-5.27, 3.85, 35.27], [-7.24, 4.93, 32.08], [-5.24, 6.1, 30.68], [-5.18, 3.85, 29.21]], "largest_force_eV_per_A": 0.054}, "notes_on_the_results": {"warnings": ["In the slab of HfSe₂, the elements' potentials have shifted from the bulk's by amounts that differ by 0.29 eV, and their mean places its edges.", "In r²SCAN's narrower gaps the two crystals' bands overlap, so charge that passes between them may make the offsets too small."]}, "run_times": ["structure search with the learned potential PET-MAD and D3 (168 atoms): 377 s on 16 vCPUs (AMD EPYC).", "r²SCAN+rVV10 potentials and edges of a bulk crystal in our DFT code, 2 runs (3 to 12 atoms): 3 to 10 s each on 16 vCPUs (AMD EPYC, Intel Xeon).", "HSE06 band edges of a bulk crystal in our DFT code, 2 runs (3 to 12 atoms): 6 to 13 s each on 16 vCPUs (AMD EPYC).", "r²SCAN+rVV10 relaxation of a slab in our DFT code, 7 runs (72 to 168 atoms): 84 to 1,808 s each on 16 vCPUs (AMD EPYC).", "r²SCAN+rVV10 single point of a slab in our DFT code, 7 runs (72 to 168 atoms): 39 to 698 s each on 16 vCPUs (AMD EPYC, Intel Xeon)."]}